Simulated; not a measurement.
{"material": "P2₁3 PdGa(100) on Fd-3m Lu₂Ti₂O₇(100)", "family": "metals on semiconductors and insulators", "design": {"substrate": "Lu2Ti2O7", "film": "PdGa", "fit": 1}, "method": "One abrupt interface between two stoichiometric slabs in vacuum, at 0 K, with the film strained to the substrate. Indices are on the axes of each space group's standard setting. Each crystal was relaxed beforehand in r²SCAN+rVV10 in VASP. The learned potential PET-MAD ranked its faces and endings, and with D3 chose the arrangement, and but for magnetic metals and some other magnets set the film's thinning and inner displacements and each slab's far face, which DFT holds as they are. r²SCAN+rVV10 in our DFT code (PAW, 480 eV, dipole correction) relaxed up to 6 Å on each side of the interface, and the same atoms of each slab alone, for up to three pairs of endings. The values are those of the pair with the highest work of separation less the cost of its two cuts, which is the potential's less what the bare slabs gain in DFT. Band edges are those of the unstrained bulk crystals in HSE06, plus any spin–orbit shift from r²SCAN in VASP, lined up by the atoms' potentials in each slab's middle, and followed to the interface along any field there.", "check_against_measurements": {"summary": "The barriers were compared with published measurements on 249 pairs, whatever face was measured and with a pair's two barriers related by its measured gap, and were 0.45 eV off for electrons and 0.53 for holes (root mean square), with the largest misses on wide gaps. Their differences between two substrates under one metal beat predicting none, though for electrons only narrowly without the gaps of over 5 eV, but those between two metals on one substrate didn't: they were 0.44 eV off against 0.38, though 70% of those measured at 0.2 eV or more had the right sign. The works were compared with those of 62 pairs, mostly from liquid drops on ceramics or glass and then raised by 28% (the median by which the solid metals' calculated surface energies exceed their liquids' measured surface tensions), and were 0.76 J/m² too high on average, most of all on nitrides, SiC and diamond, and their differences were worse than predicting none (1.04 against 0.54 J/m²). The dipole is unchecked. Where two metals' barriers were calculated to differ by 0.65 eV or more, the measured difference was typically a third of that, so a ranking of metals is the calculation's, and may not hold in real contacts. The 25 electron barriers that were calculated at 0.6 eV or less, with 1.5 eV or more for holes, were 0.5 eV too low on average. About a fifth of the library was added after this comparison: most of its magnets, ordered alloys and semimetals, every crystal of over 24 atoms, and those with Pr, Nd or a noble gas. Eleven electron barriers with those metals, seven of them Cr's, were then 0.77 eV off, or 0.43 without Cr on BN, which was 2.2 eV too low. Three more were stopped unfinished.", "properties": {"electron barrier": {"bar": "missed, with an error in a change of substrate of 0.63 eV, against a bar of 0.40 and 1.31 for predicting no change", "least_change_taken_as_resolved": "0.65 eV"}, "hole barrier": {"bar": "missed, with an error in a change of substrate of 0.80 eV, against a bar of 0.40 and 1.71 for predicting no change", "least_change_taken_as_resolved": "0.8 eV"}}, "failed": {"a barrier's change between two metals on one substrate": "an error of 0.44 eV, against a bar of 0.40 and 0.38 for predicting no change", "work of separation": "an error in a change of 1.04 J/m², against a bar of 0.45 and 0.54 for predicting no change"}}, "known_limit": "Against measurements of liquid metals on crystals with a gap, this method's works of separation did worse than predicting no change. They are those of ideal, clean faces, and can be many times the measured ones, above all on diamond, SiC and nitrides. Where our DFT code holds a lanthanide's 4f shell in the core, it uses pslibrary's PAW files with an added f projector. That projector was set by agreement with VASP, so a repeat in VASP isn't wholly independent.", "warnings": ["The 4f electrons of Lu are held in the core, as for a trivalent atom, by pslibrary's PAW files with an added f projector that was set by agreement with VASP.", "Nothing tests how far the two crystals would react in time, or whether this interface could be grown. Other faces, endings or oxygen contents can give very different values."], "caution": "Some of these results are doubtful; see the notes after them.", "substrate": {"formula": "Lu2Ti2O7", "space_group": "Fd-3m", "lattice_lengths_A": [9.937, 9.937, 9.937], "face": "(100)", "cells_in_the_ending": 1, "outer_planes_before_relaxing": "O, LuTi at 1.2 Å, O at 2.1 Å, O₄ at 2.5 Å (the cut goes through a plane of O₅, and leaves it partly filled, with O)", "on_the_relaxed_bare_face": "each element's outermost atom lies at a depth of 0.0 Å for O, 1.2 Å for Ti and 1.3 Å for Lu", "hse06_gap_eV": 4.27, "r2scan_rvv10_gap_without_spin_orbit_coupling_eV": 3.05, "spin_orbit_coupling_included": true, "bare_ionisation_energy_eV": 7.16, "bare_electron_affinity_eV": 2.89}, "film": {"formula": "PdGa", "space_group": "P2_13", "lattice_lengths_A": [4.889, 4.889, 4.889], "face": "(100)", "cells_in_the_ending": 1, "outer_planes_before_relaxing": "PdGa, PdGa at 1.0 Å, PdGa at 2.5 Å", "on_the_relaxed_bare_face": "each element's outermost atom lies at a depth of 0.0 Å for Pd and 0.0 Å for Ga", "note": "The lattice lengths are the unstrained crystal's, and the bare levels the strained film's.", "bare_work_function_eV": 4.61}, "fit": "2 cells of PdGa(100) on 1 of Lu₂Ti₂O₇(100), with [01-1] along [011], in 49.4 Å² and 128 atoms; the film is strained by +1.6% and +1.6% in the plane and −1.5% along its normal", "values": {"electron_barrier_eV": 1.4, "hole_barrier_eV": 2.87, "work_of_separation_J_per_m2": 0.88, "shortest_distance_across_A": 1.85, "interface_dipole_eV": 0.32}, "standard_errors": {"work_of_separation_J_per_m2": 0.05, "electron_barrier_eV": 0.5, "hole_barrier_eV": 0.5, "interface_dipole_eV": 0.41, "shortest_distance_across_A": 0.03}, "definitions": {"electron_barrier_eV": "The substrate's conduction edge less the Fermi level.", "hole_barrier_eV": "The Fermi level less the substrate's valence edge.", "work_of_separation_J_per_m2": "The energy to part the interface into two relaxed slabs, with the film still strained.", "shortest_distance_across_A": "The shortest distance between an atom of the substrate and one of the film.", "interface_dipole_eV": "How far joining raises the film's levels against the substrate's, from where a common vacuum level puts them.", "standard_errors": "Rough allowances for tied endings, a field in a slab, charge in r²SCAN's bands or a semimetal's gap on the k-mesh. They aren't statistical, and leave out the method's own error."}, "search": ["the learned potential PET-MAD, with D3's dispersion, relaxed 96 placings of 2 pairs of endings, and has a work of separation of 1.05 J/m² for this one", "Lu₂Ti₂O₇ ends, before relaxing and in one cell of its face, in O, LuTi at 1.2 Å, O at 2.1 Å, O₄ at 2.5 Å (the cut goes through a plane of O₅, and leaves it partly filled, with O)", "PdGa ends, before relaxing and in one cell of its face, in PdGa, PdGa at 1.0 Å, PdGa at 2.5 Å", "PdGa is chiral, and the search may have laid it in either hand"], "other_endings": ["in the same DFT with Lu₂Ti₂O₇ ending in O₂, LuTi at 1.2 Å, O at 2.1 Å, O₃ at 2.5 Å (the cut goes through a plane of O₅, and leaves it partly filled, with O₂), which ranks 0.20 J/m² behind: electron barrier 0.40 eV, hole barrier 3.87 eV, dipole −0.50 eV and work of separation 0.78 J/m², with a bare ionisation energy of 8.98 eV for Lu₂Ti₂O₇ and Ga–O nearest across (its joined cell's furthest atom, of O, moved 0.74 Å; less sure, for charge in r²SCAN's own bands)", "another pair of endings ties with the first, in this ranking or in the potential's alone, so its values could have come first"], "bonding": "shortest distance across 1.85 Å (Ga–O, the film's atom first); contacts within 1.17 times their covalent radii and 0.7 Å of both atoms' shortest: Ga–O 2.0 per nm² at 1.85 Å, Pd–Ti 4.1 per nm² at 2.97–3.09 Å, Pd–Lu 2.0 per nm² at 2.99 Å, Ga–Ti 2.0 per nm² at 3.06 Å, Ga–Lu 2.0 per nm² at 3.15 Å", "structure": {"cell_A": [[7.027, 0.0, 0.0], [0.0, 7.027, 0.0], [0.0, 0.0, 46.08]], "symbols": "O Lu Ti O O O O O O Lu Lu Ti Ti O O O O O O O Lu Lu Ti Ti O O O O O O O Lu Lu Ti Ti O O O O O O O Lu Lu Ti Ti O O O O O O O Lu Lu Ti Ti O O O O O O O Lu Lu Ti Ti O O O O O O O Lu Lu Ti Ti O O O O O O Lu Ti O Pd Ga Ga Pd Pd Ga Ga Pd Pd Ga Ga Pd Pd Ga Ga Pd Pd Ga Ga Pd Pd Ga Ga Pd Pd Ga Ga Pd Pd Ga Ga Pd Pd Ga Ga Pd Pd Ga Ga Pd", "substrate_atoms": 88, "positions_from_the_learned_potential_A": [[5.33, 2.23, 6.52], [5.54, 0.49, 7.83], [5.23, 3.57, 7.7], [3.63, 4.05, 8.37], [3.73, 0.23, 8.75], [6.2, 5.16, 8.13], [1.24, 2.65, 8.81], [5.45, 2.34, 9.03], [0.02, 0.21, 9.32], [3.16, 2.17, 9.6], [3.47, 5.58, 10.05], [6.93, 5.45, 9.92], [0.15, 2.04, 10.05], [7.02, 3.74, 10.98], [3.5, 3.65, 11.19], [1.49, 5.78, 10.91], [5.72, 1.52, 11.38], [1.59, 1.59, 11.2], [5.48, 5.72, 10.96], [3.51, 6.97, 11.86], [1.81, 3.49, 12.53], [5.26, 3.48, 12.44], [5.3, 0.12, 12.46], [1.77, 0.03, 12.47], [0.0, 0.0, 13.31], [0.0, 3.51, 13.72], [2.05, 1.47, 13.72], [4.98, 5.56, 13.72], [2.05, 5.56, 13.72], [4.98, 1.47, 13.72], [3.51, 3.51, 14.13], [0.0, 5.27, 14.96], [0.0, 1.76, 14.96], [3.51, 1.76, 14.96], [3.51, 5.27, 14.96], [3.51, 7.03, 15.79], [0.0, 0.0, 16.2], [4.98, 2.05, 16.2], [2.05, 4.98, 16.2], [4.98, 4.98, 16.2], [2.05, 2.05, 16.2], [7.03, 3.51, 16.61], [5.27, 0.0, 17.44], [1.76, 7.03, 17.44], [1.76, 3.51, 17.44], [5.27, 3.51, 17.44], [3.51, 3.51, 18.28], [3.51, 7.03, 18.68], [5.56, 4.98, 18.68], [1.47, 2.05, 18.68], [5.56, 2.05, 18.68], [1.47, 4.98, 18.68], [0.0, 7.03, 19.09], [3.51, 1.76, 19.93], [3.51, 5.27, 19.93], [0.0, 5.27, 19.93], [0.0, 1.76, 19.93], [7.03, 3.51, 20.76], [3.51, 3.51, 21.17], [1.47, 5.56, 21.17], [5.56, 1.47, 21.17], [1.47, 1.47, 21.17], [5.56, 5.56, 21.17], [3.51, 7.03, 21.58], [1.76, 3.56, 22.43], [5.31, 3.56, 22.36], [5.27, 7.02, 22.38], [1.78, 6.9, 22.42], [7.02, 0.02, 23.06], [7.02, 3.48, 23.65], [1.97, 1.45, 23.79], [5.07, 5.51, 23.68], [2.13, 5.55, 23.62], [4.99, 1.37, 23.86], [3.55, 3.43, 24.01], [6.81, 5.09, 25.13], [6.98, 1.54, 24.71], [3.39, 1.7, 24.86], [3.72, 5.12, 24.96], [3.51, 6.97, 25.55], [0.29, 6.97, 26.05], [2.09, 4.79, 26.1], [4.94, 4.75, 26.19], [2.63, 2.09, 26.59], [0.04, 3.06, 26.34], [2.04, 6.81, 27.1], [1.47, 3.48, 27.23], [0.86, 5.08, 28.22], [1.58, 4.2, 39.51], [6.27, 3.11, 39.56], [6.78, 5.91, 38.91], [4.4, 4.81, 38.71], [5.42, 2.36, 37.22], [0.87, 3.42, 37.23], [3.73, 4.08, 36.37], [6.14, 5.12, 36.31], [1.6, 4.08, 34.91], [6.16, 2.98, 34.85], [6.82, 5.84, 33.97], [4.4, 4.81, 33.93], [5.43, 2.33, 32.49], [0.83, 3.42, 32.44], [3.75, 4.1, 31.57], [6.15, 5.11, 31.51], [1.65, 4.05, 30.15], [6.11, 3.01, 29.88], [6.54, 6.04, 29.02], [4.34, 4.78, 29.16], [5.1, 0.69, 39.51], [2.76, 6.62, 39.56], [3.27, 2.39, 38.91], [0.88, 1.3, 38.71], [1.9, 5.87, 37.22], [4.38, 6.93, 37.23], [0.21, 0.56, 36.37], [2.63, 1.61, 36.31], [5.12, 0.56, 34.91], [2.65, 6.49, 34.85], [3.32, 2.37, 34.02], [0.88, 1.3, 33.94], [1.91, 5.83, 32.5], [4.38, 6.93, 32.48], [0.19, 0.51, 31.64], [2.68, 1.63, 31.66], [5.08, 0.63, 30.12], [2.7, 6.52, 30.09], [3.41, 2.36, 29.26], [0.94, 1.33, 29.39]], "relaxed_positions_A": [[5.33, 2.23, 6.52], [5.54, 0.49, 7.83], [5.23, 3.57, 7.7], [3.63, 4.05, 8.37], [3.73, 0.23, 8.75], [6.2, 5.16, 8.13], [1.24, 2.65, 8.81], [5.45, 2.34, 9.03], [0.02, 0.21, 9.32], [3.16, 2.17, 9.6], [3.47, 5.58, 10.05], [6.93, 5.45, 9.92], [0.15, 2.04, 10.05], [7.02, 3.74, 10.98], [3.5, 3.65, 11.19], [1.49, 5.78, 10.91], [5.72, 1.52, 11.38], [1.59, 1.59, 11.2], [5.48, 5.72, 10.96], [3.51, 6.97, 11.86], [1.81, 3.49, 12.53], [5.26, 3.48, 12.44], [5.3, 0.12, 12.46], [1.77, 0.03, 12.47], [0.0, 0.0, 13.31], [0.0, 3.51, 13.72], [2.05, 1.47, 13.72], [4.98, 5.56, 13.72], [2.05, 5.56, 13.72], [4.98, 1.47, 13.72], [3.51, 3.51, 14.13], [0.0, 5.27, 14.96], [0.0, 1.76, 14.96], [3.51, 1.76, 14.96], [3.51, 5.27, 14.96], [3.51, 7.03, 15.79], [0.0, 0.0, 16.2], [4.98, 2.05, 16.2], [2.05, 4.98, 16.2], [4.98, 4.98, 16.2], [2.05, 2.05, 16.2], [7.03, 3.51, 16.61], [5.27, 0.0, 17.44], [1.76, 7.03, 17.44], [1.76, 3.51, 17.44], [5.27, 3.51, 17.44], [3.51, 3.51, 18.28], [3.51, 7.03, 18.68], [5.56, 4.98, 18.68], [1.47, 2.05, 18.68], [5.56, 2.05, 18.68], [1.47, 4.98, 18.68], [0.0, 7.03, 19.09], [3.51, 1.76, 19.93], [3.51, 5.27, 19.93], [0.0, 5.27, 19.93], [0.0, 1.76, 19.93], [7.03, 3.51, 20.76], [3.51, 3.51, 21.17], [1.47, 5.56, 21.17], [5.56, 1.47, 21.17], [1.47, 1.47, 21.17], [5.56, 5.56, 21.17], [3.51, 7.03, 21.58], [1.77, 3.57, 22.43], [5.32, 3.6, 22.34], [5.26, 7.03, 22.4], [1.78, 6.9, 22.43], [7.02, 0.05, 23.01], [7.02, 3.46, 23.62], [1.97, 1.45, 23.78], [5.1, 5.49, 23.67], [2.1, 5.52, 23.6], [4.99, 1.34, 23.88], [3.55, 3.41, 23.96], [6.8, 5.03, 25.13], [6.99, 1.53, 24.67], [3.39, 1.7, 24.87], [3.72, 5.11, 24.94], [3.47, 6.95, 25.52], [0.29, 6.94, 25.94], [2.11, 4.75, 26.08], [4.94, 4.71, 26.14], [2.57, 2.03, 26.6], [0.02, 3.04, 26.28], [1.99, 6.76, 27.04], [1.44, 3.47, 27.22], [0.76, 5.09, 28.09], [1.6, 4.21, 39.5], [6.29, 3.12, 39.55], [6.8, 5.92, 38.9], [4.42, 4.82, 38.7], [5.44, 2.37, 37.21], [0.89, 3.43, 37.21], [3.75, 4.09, 36.36], [6.16, 5.13, 36.29], [1.62, 4.09, 34.9], [6.18, 2.99, 34.84], [6.83, 5.85, 33.97], [4.42, 4.85, 33.91], [5.4, 2.34, 32.5], [0.84, 3.43, 32.42], [3.73, 4.11, 31.59], [6.15, 5.09, 31.45], [1.66, 4.07, 30.11], [6.16, 2.99, 29.92], [6.61, 6.08, 29.1], [4.37, 4.8, 29.17], [5.12, 0.7, 39.5], [2.77, 6.63, 39.55], [3.29, 2.4, 38.9], [0.9, 1.31, 38.7], [1.92, 5.88, 37.21], [4.4, 6.94, 37.21], [0.23, 0.57, 36.36], [2.65, 1.62, 36.29], [5.13, 0.57, 34.9], [2.67, 6.5, 34.84], [3.33, 2.37, 34.01], [0.9, 1.34, 33.92], [1.88, 5.83, 32.49], [4.38, 6.94, 32.46], [0.16, 0.53, 31.66], [2.68, 1.61, 31.62], [5.09, 0.67, 30.11], [2.74, 6.52, 30.09], [3.44, 2.41, 29.28], [0.97, 1.31, 29.37]], "largest_force_eV_per_A": 0.029}, "notes_on_the_results": {"warnings": ["Lu₂Ti₂O₇'s bare levels, and so the dipole, are those of its partly filled plane, and may be far from a real surface's. So may the line-up, where the crystals hardly bond."]}, "run_times": ["structure search with the learned potential PET-MAD and D3 (128 atoms): 827 s on 16 vCPUs (AMD EPYC).", "r²SCAN+rVV10 potentials and edges of a bulk crystal in our DFT code (22 atoms): 30 s on 16 vCPUs (AMD EPYC).", "HSE06 band edges of a bulk crystal in our DFT code (22 atoms): 35 s on 60 vCPUs (AMD EPYC).", "r²SCAN+rVV10 relaxation of a slab in our DFT code, 4 runs (88 to 128 atoms): 149 to 2,494 s each on 16 vCPUs (AMD EPYC, Intel Xeon).", "r²SCAN+rVV10 single point of a slab in our DFT code, 2 runs (128 atoms): 851 to 1,024 s each on 60 vCPUs (Intel Xeon).", "r²SCAN+rVV10 single point of a slab in our DFT code, 2 runs (88 atoms): 321 to 662 s each on 16 vCPUs (AMD EPYC, Intel Xeon).", "r²SCAN+rVV10 relaxation of a slab in our DFT code (40 atoms): 48 s on 16 vCPUs (AMD EPYC).", "r²SCAN+rVV10 single point of a slab in our DFT code (40 atoms): 31 s on 16 vCPUs (AMD EPYC)."]}